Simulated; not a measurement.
{"title": "Diffusion of Pd through TiN, as an interstitial", "series": ["Guests in TiN, between the sites", "Pd in conducting nitrides, between the sites"], "method": "Plane-wave PAW DFT in our DFT code, in a neutral periodic cell of the ideal crystal, of fixed size, at 0 K, with no zero-point energy or spin–orbit coupling. The learned potential PET-OMat-S 1.0 proposed starting structures, and gives none of the values. r²SCAN relaxed them with quicker settings: a 2×2×2 k-mesh, a smearing of 0.2 eV, coarser grids, larger cores for a host's late metals, and plane waves that fade out around 390 eV. r²SCAN's energies are single points at those structures, on a 6×6×6 mesh (interpolated from a coarser one) with that cutoff at 510 eV and a search for lower electronic and magnetic states, and are extrapolated from a smearing of 0.1 eV to none. PBEsol, RPBE and optB86b-vdW gave single points on the coarse mesh, with spin only where r²SCAN has moments and with those structures stretched to each one's own lattice, and take r²SCAN's correction for the mesh.", "search": "The potential found 4 forms and tried 40 paths between them. r²SCAN then made 10 relaxations, screened the saddles that could matter by single points, and made 2 climbing-image elastic bands, from bent starts. No saddle's vibrations were calculated. The search lets the guest push out a host atom that stays near, but adds no other defect to the ideal crystal. This is diffusion through the perfect lattice, while in a real film grain boundaries are often much faster.", "definitions": "The migration barrier is the highest saddle of the lowest path found on which the guest can travel without end, over the defect's lowest form. The highest saddle over the guest's own element is the solution energy plus the barrier. The guest comes from face-centred cubic Pd. A relaxation volume is by how much the defect would swell a free crystal, and directions are on the conventional cell's three axes.", "known_errors": "Interstitials' barriers in compounds haven't been checked against measurements. In tests, a final mesh 1.6 times as dense moved 9 barriers by 0.01 eV on average (0.4% of their size, and 0.03 eV at most), and 21 vacancies' formation energies by 0.03 eV on average (1.4% of their size, and 0.13 eV at most). Cells of twice the size moved 14 barriers by 0.09 eV on average (3.0% of their size, and 0.39 eV at most), and 12 vacancies' formation energies by 0.07 eV on average (2.3% of their size, and 0.29 eV at most). VASP in our DFT code's place moved 7 barriers by 0.01 eV on average (0.3% of their size, and 0.02 eV at most), and 4 vacancies' formation energies by 0.01 eV on average (0.3% of their size, and 0.02 eV at most). The search can miss a lower path or form. Of 53 routes that a test searched again, twice as hard and with other potentials, 4 ended with a saddle or a resting form over 0.1 eV lower, and 2 with one that much higher, by up to 23% of the barrier. ", "host": {"name": "TiN", "structure": "rock salt", "space_group": "Fm-3m (225)", "r²SCAN lattice constants, Å": [4.232, 4.232, 4.232], "r²SCAN bulk modulus, GPa": 296, "supercell": "128 sites, at least 11.97 Å from their images", "formation energy, eV per atom": {"r²SCAN": -1.95, "PBEsol": -1.93, "RPBE": -1.52, "optB86b-vdW": -1.94}, "r²SCAN mean Bader charges, e": {"Ti": 1.83, "N": -1.83}, "r²SCAN chemical potentials, in eV from the pure elements'": {"Ti-rich (where N vacancies cost nothing)": {"Ti": -0.89, "N": -3.01}, "N-rich (where Ti vacancies cost nothing)": {"Ti": -3.11, "N": -0.8}}}, "values": {"migration barrier, eV": {"r²SCAN": 0.57, "PBEsol": 0.53, "RPBE": 0.53, "optB86b-vdW": 0.5}, "solution energy, eV": {"r²SCAN": 10.18, "PBEsol": 10.26, "RPBE": 9.58, "optB86b-vdW": 10.1}, "highest saddle over the guest's own element, eV": {"r²SCAN": 10.76, "PBEsol": 10.79, "RPBE": 10.1, "optB86b-vdW": 10.6}, "directions": "That barrier is for travel in all three dimensions.", "agreement": "r²SCAN, PBEsol, RPBE and optB86b-vdW put the migration barrier from 0.50 to 0.57 eV, a spread of 12% of r²SCAN's value."}, "rates": {"about": "Each is log₁₀ of a rate in s⁻¹, as ν exp(−E/kT) with that functional's energy. ν is 2.4 THz, the frequency in a sine-shaped well of the limiting hop's r²SCAN height, length and mass. That leaves out the entropy and the number of equivalent hops, which can add two or more decades, and an error of 0.1 eV is 0.75 decades at 400 °C.", "one interstitial's passages over the highest saddle": {"100 °C": {"r²SCAN": 4.7, "PBEsol": 5.3, "RPBE": 5.2, "optB86b-vdW": 5.6}, "400 °C": {"r²SCAN": 8.1, "PBEsol": 8.4, "RPBE": 8.4, "optB86b-vdW": 8.6}, "800 °C": {"r²SCAN": 9.7, "PBEsol": 9.9, "RPBE": 9.9, "optB86b-vdW": 10.0}}}, "the lowest form, in r²SCAN": {"form": "The guest lies off the sites, 1.83 Å from the nearest.", "guest's nearest atoms' distances, Å": {"N": [2.07, 2.07, 2.07, 2.08], "Ti": [2.25, 2.26, 2.26, 2.26]}, "guest's Bader charge, e": 0.06, "guest's Bader volume, Å³": 11.8, "guest's moment, μB": 0.0, "relaxation volume, Å³": 26.1, "atoms around the guest (x y z from it, Å)": "N -1.20 1.20 1.20; N 1.20 1.19 -1.20; N 1.20 -1.20 1.19; N -1.20 -1.20 -1.20; Ti -1.30 1.30 -1.30; Ti 1.30 1.30 1.30; Ti -1.30 -1.31 1.30; Ti 1.30 -1.30 -1.30"}, "the highest saddle, in r²SCAN": {"on a hop in which": "the guest moves 2.12 Å", "guest's nearest atoms' distances, Å": {"N": [1.92, 1.92], "Ti": [2.15, 2.15]}, "guest's Bader charge, e": -0.01, "guest's Bader volume, Å³": 12.4, "guest's moment, μB": 0.0, "relaxation volume, Å³": 25.4, "atoms around the guest (x y z from it, Å)": "N 1.36 -1.36 0.00; N -1.36 1.36 0.00; Ti 1.52 1.52 0.01; Ti -1.52 -1.52 -0.01; N 1.13 1.13 2.09; N -1.13 -1.13 -2.09; N 1.13 1.13 -2.10; N -1.13 -1.13 2.10; Ti 1.10 -1.10 -2.13; Ti -1.10 1.10 -2.13; Ti 1.10 -1.10 2.13; Ti -1.10 1.10 2.13; Ti 3.29 -1.12 0.00; Ti 1.12 -3.29 0.00; Ti -1.12 3.29 0.00; Ti -3.29 1.12 0.00"}, "path": {"about": "Energies here are r²SCAN's with the quicker settings, over form A, which is the lowest with the final ones. These hops can be repeated without end, and each round advances the guest by 2.12 Å along [1 0 0] on average.", "forms": {"A": {"energy, eV": 0.0, "form": "The guest lies off the sites, 1.83 Å from the nearest."}}, "hops": [{"from": "A", "to": "A", "in which": "the guest moves 2.12 Å", "top, eV": 0.58}]}, "run_times": ["r²SCAN relaxation of the perfect supercell, in our DFT code (128 atoms): 56 s on 16 vCPUs (AMD EPYC).", "r²SCAN single points at the full cutoff, on the fine mesh with a search for lower electronic states, and on the coarse mesh, in our DFT code, 3 runs (128 to 129 atoms): 344 to 900 s each on 32 vCPUs (AMD EPYC).", "single points in PBEsol, RPBE, optB86b-vdW, in our DFT code, 2 runs (128 to 129 atoms): 128 to 418 s each on 8 vCPUs (AMD EPYC, Intel Xeon).", "relaxations of a reference crystal or molecule in each functional, in our DFT code, 8 runs (1 to 2 atoms): 6 to 22 s each on 8 vCPUs (AMD EPYC, Intel Xeon).", "a search for forms and paths with the learned potential PET-OMat-S 1.0, which only proposes structures (129 atoms): 1,001 s on 8 vCPUs (AMD EPYC).", "a stretch of the search for the lowest path, which is many r²SCAN relaxations and elastic bands, in our DFT code (129 atoms): 1,828 s on 16 vCPUs (AMD EPYC)."]}